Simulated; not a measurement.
{"property": "local vibrational modes of a defect", "host": "α-quartz SiO₂", "formula": "SiO2", "defect": "Sn on a site of Si paired with an interstitial O", "symbol": "Sn_Si–O_i", "charge": "-2", "space_group_of_the_host": "P3_221", "series": ["Local modes of an interstitial O paired with another defect, in α-quartz SiO₂", "Local modes of Sn_Si–O_i in α-quartz SiO₂, by charge", "Local modes of Sn_Si–O_i(-2) across hosts"], "method": "Every value is calculated by DFT, and not measured, in the plane-wave PAW program VASP 6.6.1, and is in the meta-GGA r²SCAN unless it's under another method's name. The cell has 72 sites, on the lattice of r²SCAN in our DFT code, with one mean-value k-point, a cutoff of 500 eV and the PAW files O_GW_new, Si and Sn_d. Its charge has a uniform background, and its forces no correction for that. Each run began with a rough one in PBEsol, from neutral atoms, whose mismatch in charge can set off a BRMIX warning there. The form and spin that it starts from were the lowest at this charge in HSE06, in a search of many sites, shapes and spins in our DFT code, on an earlier build, in which this charge is stable for some Fermi levels. That leaves out states whose carrier spreads into the host's bands. Such a search misses a lower form in about 4% of cases. r²SCAN relaxed that start, and moved the light atom (O#1) by ±0.02 Å along three axes. The other force constants began as the perfect supercell's in r²SCAN, with guessed springs for new bonds. Those that a local mode needs were then calculated, by further moves along it, until at least 95% of it lay along calculated moves. That analysis is by our own code. To compare methods, the screened hybrid HSE06 and the GGAs PBEsol and RPBE were each set to relax the defect in that cell, and to move one light atom there along its stiffest axis. All keep that one lattice. Each method's own would change its values. There is no dispersion term, spin–orbit coupling, temperature or zero-point expansion of the lattice.", "lab_check": "For modes of heavier atoms, r²SCAN passed a check against 45 measured lines in semiconductors, with none in an oxide. It found no mode for one. Its harmonic values of the rest were 2.0% off on average and 9% at worst, and its changes between defects in one host were 8% off, with the right sign in 269 of the 270 that were over 3%. HSE06 was about 2% off, and PBEsol and RPBE 3 to 4% too low. Over both H and heavier atoms, 45 isotope shifts were 4.6% off. Most of the measured lines were read in abstracts, reviews and tables, and no mode in a gap of the host's bands was among them.", "known_error": "In 95 defects in oxides, nitrides and other crystals with wide gaps, a cell of about twice this size changed local modes by 0.5% on average and 2.6% at most, but for one that relaxed otherwise. A 2×2×2 k-mesh changed those of about 120 defects by 0.2% on average and 3% at most. Harder PAW files at 950 eV changed 115 defects' modes by 0.5% on average and 7% at most. Moving every atom changed three defects' by at most 0.2%. A mode near a band's edge can count as local in one cell and not in another, and one can be missed if it's weakly localised, above all in a gap, or if it lies mostly on a displaced neighbour. Under 1,000 cm⁻¹ HSE06's values, which come from its forces, are now and then rough. ", "definitions": "A local mode here lies outside the perfect crystal's phonon bands (over 1% above their top, or in a gap and 2.5% clear of them), and has at least 30% of its kinetic energy on the light atoms and their neighbours. The defect's other atoms may have modes of their own, which are given apart, and only where they were calculated and lie over 2% above the bands. The point group is that of the atoms within about 3 Å of the defect, to 0.05 Å. Modes that it makes degenerate are given as one, at their mean, since the cell's shape and its k-points can split them, and can lower the point group too. Wavenumbers are harmonic unless they're called anharmonic, and are for each element's commonest isotope. Whether a mode shows in infrared absorption or Raman scattering isn't calculated. A light atom's force constants and own wavenumbers are with every other atom held, along its three principal axes, and aren't lines of a spectrum. Its quartiles are those of the wavenumbers among which its kinetic energy along that axis is shared once all atoms move. Inside the host's bands these are rough, since they rest mostly on the perfect crystal's force constants, and are no sharp lines. A small v is a vacancy.", "structure_in_r²SCAN": {"shape": "One O lies between the sites, with 2 Si at 1.79 to 1.91 Å, 1 Sn at 2.03 Å and 1 O at 2.25 Å. One Sn lies 0.31 Å from a 4-fold site of Si, with 5 O at 1.95 to 2.03 Å. Those two atoms are 2.03 Å apart.", "point_group": "C1", "atoms_Å": {"O#1": "0.000 0.000 0.000", "Si#2": "1.717 0.489 -0.159", "Si#3": "0.381 -1.242 1.395", "Sn#4": "-0.628 0.748 -1.776", "O#5": "-4.645 1.413 -1.032", "O#6": "-2.419 0.191 -1.230", "O#7": "1.895 -0.874 0.829"}, "largest_force_left_eV/Å": 0.007}, "electrons_in_r²SCAN": {"net_spin_μB": 0, "least_gap_within_one_spin_at_the_k_point_eV": 5.07, "energies_of_other_net_spins_above_it_unrelaxed_eV": {"2 μB": 5.19}}, "top_of_the_host's_phonon_bands_in_r²SCAN": "1226 cm⁻¹, from the force constants of a perfect cell of 144 sites. Those lack the long-range field of the longest longitudinal optical waves, which may lie higher, or in a gap. Without that field a gap among the optical bands can also close, and a mode in it then isn't listed.", "local_modes": "In r²SCAN none was found about O#1, whose motion is shared among the host's own modes, or only weakly localised.", "light_atoms_in_r²SCAN": [{"atom": "O#1", "neighbours_Å": {"Si#2": 1.792, "Si#3": 1.906, "Sn#4": 2.027}, "principal_axes": [{"axis": "-0.37 0.43 -0.83", "force_constant_eV/Å²": 28.0, "own_wavenumber_cm⁻¹": 690, "quartiles_cm⁻¹": [550, 750, 760]}, {"axis": "-0.92 -0.32 0.24", "force_constant_eV/Å²": 20.3, "own_wavenumber_cm⁻¹": 588, "quartiles_cm⁻¹": [500, 580, 660]}, {"axis": "0.17 -0.85 -0.51", "force_constant_eV/Å²": 6.13, "own_wavenumber_cm⁻¹": 323, "quartiles_cm⁻¹": [160, 240, 390]}]}], "own_wavenumber_of_O#1_along_its_stiffest_axis": {"by_method_cm⁻¹": {"r²SCAN": 690, "HSE06": 696, "PBEsol": 680, "RPBE": 674}, "methods'_range_as_%_of_their_mean": 3.2}, "bonds_by_method_Å": {"O#1–Si#2": {"r²SCAN": 1.792, "HSE06": 1.785, "PBEsol": 1.782, "RPBE": 1.786}}, "host_crystal": {"primitive_cell_Å": ["4.9192 0.0000 0.0000", "-2.4596 4.2602 0.0000", "0.0000 0.0000 5.4160"], "supercell_matrices": {"72 sites": [[-1, -2, -1], [1, 2, -1], [2, 0, -1]]}}, "run_times": ["r²SCAN relaxation, force constants and local modes, in VASP, in the small cell (73 atoms): 1,903 s on 16 vCPUs (AMD EPYC).", "HSE06 relaxation and displacements, in VASP, in the small cell (73 atoms): 4,074 s on 16 vCPUs (Intel Xeon).", "PBEsol relaxation and displacements, in VASP, in the small cell (73 atoms): 594 s on 16 vCPUs (AMD EPYC).", "RPBE relaxation and displacements, in VASP, in the small cell (73 atoms): 502 s on 16 vCPUs (Intel Xeon).", "r²SCAN single point at another spin, in VASP, in the small cell (73 atoms): 178 s on 16 vCPUs (AMD EPYC)."]}